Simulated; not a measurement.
{"material": "P4₂/mnm GeO₂(100) on Pm-3m SrZrO₃(100)", "family": "junctions of semiconductors and insulators", "design": {"substrate": "SrZrO3 Pm-3m", "film": "GeO2", "fit": 1}, "method": "One abrupt interface between two stoichiometric slabs in vacuum, at 0 K, with the film strained to the substrate. Indices are on the axes of each space group's standard setting. Each crystal was relaxed beforehand in r²SCAN+rVV10 in VASP. The learned potential PET-MAD ranked its faces and endings, and with D3 chose the arrangement, and but for magnetic metals and some other magnets set the film's thinning and inner displacements and each slab's far face, which DFT holds as they are. r²SCAN+rVV10 in our DFT code (PAW, 480 eV, dipole correction) relaxed up to 6 Å on each side of the interface, and the same atoms of each slab alone, for up to three pairs of endings. The values are those of the pair with the highest work of separation less the cost of its two cuts, which is the potential's less what the bare slabs gain in DFT. Band edges are those of the unstrained bulk crystals in HSE06, plus any spin–orbit shift from r²SCAN in VASP, lined up by the atoms' potentials in each slab's middle, and followed to the interface along any field there.", "check_against_measurements": {"summary": "The valence offsets were compared with published measurements on 103 pairs, whatever face was measured, and the conduction offsets on 40, many of them derived from measured gaps. They were 0.91 and 0.93 eV off (root mean square). Half of the valence offsets were within 0.38 eV, but 19 missed by over 1 eV, and the worst by 3.9 eV. Sorted afterwards, those with a face that is said to be made neutral by a partly filled plane, or with a warning of a field, did no better than predicting no change, and those with a gap of over 6 eV were about 1.2 eV off. The work and the dipole are unchecked. About a fifth of the library was added after this comparison: most of its magnets, ordered alloys and semimetals, every crystal of over 24 atoms, and those with Pr, Nd or a noble gas.", "properties": {"valence offset": {"bar": "missed, with a mean error in a change of 0.92 eV, against a bar of 0.35 and 1.76 for predicting no change", "least_change_taken_as_resolved": "0.95 eV"}, "conduction offset": {"bar": "missed, with a mean error in a change of 0.70 eV, against a bar of 0.35 and 1.42 for predicting no change", "least_change_taken_as_resolved": "0.95 eV"}}}, "warnings": ["Nothing tests how far the two crystals would react in time, or whether this interface could be grown. Other faces, endings or oxygen contents can give very different values."], "caution": "Some of these results are doubtful; see the notes after them.", "substrate": {"formula": "SrZrO3", "space_group": "Pm-3m", "lattice_lengths_A": [4.14, 4.14, 4.14], "face": "(100)", "cells_in_the_ending": 1, "outer_planes_before_relaxing": "ZrO₂, SrO at 2.1 Å", "on_the_relaxed_bare_face": "each element's outermost atom lies at a depth of 0.0 Å for O, 0.3 Å for Zr and 2.2 Å for Sr", "hse06_gap_eV": 4.85, "r2scan_rvv10_gap_without_spin_orbit_coupling_eV": 3.9, "spin_orbit_coupling_included": true, "bare_ionisation_energy_eV": 6.12, "bare_electron_affinity_eV": 1.27}, "film": {"formula": "GeO2", "space_group": "P4_2/mnm", "lattice_lengths_A": [4.4, 4.4, 2.875], "face": "(100)", "cells_in_the_ending": 1, "outer_planes_before_relaxing": "O, Ge at 0.9 Å, O at 1.7 Å, O at 2.2 Å", "on_the_relaxed_bare_face": "each element's outermost atom lies at a depth of 0.0 Å for O and 1.0 Å for Ge", "note": "The lattice lengths are the unstrained crystal's, and the bare levels the strained film's.", "hse06_gap_eV": 3.75, "r2scan_rvv10_gap_without_spin_orbit_coupling_eV": 2.51, "spin_orbit_coupling_included": true, "bare_ionisation_energy_eV": 9.56, "bare_electron_affinity_eV": 5.81}, "fit": "4 cells of GeO₂(100) on 3 of SrZrO₃(100), with [001] along [011], in 51.4 Å² and 171 atoms; the film is strained by +1.8% and −0.2% in the plane and −0.9% along its normal", "values": {"valence_offset_eV": -1.42, "conduction_offset_eV": -2.52, "work_of_separation_J_per_m2": 1.28, "shortest_distance_across_A": 1.78, "interface_dipole_eV": 2.02, "alignment": "staggered (type II), with the lower conduction edge in GeO₂ and the higher valence edge in SrZrO₃"}, "standard_errors": {}, "definitions": {"valence_offset_eV": "The film's valence edge less the substrate's.", "conduction_offset_eV": "The film's conduction edge less the substrate's.", "work_of_separation_J_per_m2": "The energy to part the interface into two relaxed slabs, with the film still strained.", "shortest_distance_across_A": "The shortest distance between an atom of the substrate and one of the film.", "interface_dipole_eV": "How far joining raises the film's levels against the substrate's, from where a common vacuum level puts them."}, "search": ["the learned potential PET-MAD, with D3's dispersion, relaxed 32 placings of 2 pairs of endings, and has a work of separation of 1.31 J/m² for this one", "SrZrO₃ ends, before relaxing and in one cell of its face, in ZrO₂, SrO at 2.1 Å", "GeO₂ ends, before relaxing and in one cell of its face, in O, Ge at 0.9 Å, O at 1.7 Å, O at 2.2 Å"], "other_endings": ["in the same DFT with SrZrO₃ ending in SrO, ZrO₂ at 2.1 Å, which ranks 0.35 J/m² behind: valence offset −0.69 eV, conduction offset −1.79 eV, dipole +3.47 eV and work of separation 0.89 J/m², with a bare ionisation energy of 5.41 eV for SrZrO₃ and Ge–O nearest across (its joined cell's furthest atom, of O, moved 1.54 Å; less sure, for a rearranged joined cell and the start of a reaction or of mixing)"], "bonding": "shortest distance across 1.78 Å (Ge–O, the film's atom first); contacts within 1.17 times their covalent radii and 0.7 Å of both atoms' shortest: Ge–O 1.9 per nm² at 1.78 Å, O–Zr 5.8 per nm² at 2.16–2.53 Å", "structure": {"cell_A": [[4.14, 4.14, 0.0], [-8.28, 4.14, 0.0], [0.0, 0.0, 51.2]], "symbols": "Sr O Zr O O Sr O Zr O O Sr O Zr O O Sr O Zr O O Sr O Zr O O Sr O Zr O O Sr O Zr O O Sr O Zr O O Sr O Zr O O Sr O Zr O O Sr O Zr O O Sr O Zr O O Sr O Zr O O Sr O Zr O O Sr O Zr O O O Ge O O Ge O O Ge O O Ge O O Ge O O Ge O O Ge O O Ge O O Ge O O Ge O O Ge O O Ge O O Ge O O Ge O O Ge O O Ge O O Ge O O Ge O O Ge O O Ge O O Ge O O Ge O O Ge O O Ge O O Ge O O Ge O O Ge O O Ge O O Ge O O Ge O O Ge O O Ge O", "substrate_atoms": 75, "positions_from_the_learned_potential_A": [[-4.13, 4.15, 7.03], [-2.09, 6.19, 6.72], [-2.07, 6.21, 8.74], [-4.14, 6.2, 8.8], [-2.07, 4.14, 8.8], [-4.14, 4.14, 10.94], [-2.07, 6.21, 10.88], [-2.07, 6.21, 12.93], [-4.14, 6.21, 12.93], [-2.07, 4.14, 12.93], [-4.14, 4.14, 15.0], [-2.07, 6.21, 15.0], [-2.07, 6.21, 17.07], [-4.14, 6.21, 17.07], [-2.07, 4.14, 17.07], [-4.14, 4.14, 19.14], [-2.07, 6.21, 19.14], [-2.1, 6.28, 21.25], [-4.15, 6.58, 21.19], [-2.26, 4.16, 21.26], [-4.18, 4.12, 23.27], [-2.18, 6.72, 23.32], [-2.03, 6.1, 25.28], [-4.17, 6.05, 25.11], [-2.08, 4.13, 24.78], [-8.27, 4.15, 7.03], [2.05, 2.05, 6.72], [-6.21, 6.21, 8.74], [-0.0, 2.06, 8.8], [-6.21, 4.14, 8.8], [-4.14, 8.28, 10.94], [-6.21, 6.21, 10.88], [2.07, 2.07, 12.93], [0.0, 2.07, 12.93], [-6.21, 4.14, 12.93], [0.0, 0.0, 15.0], [2.07, 2.07, 15.0], [2.07, 2.07, 17.07], [0.0, 2.07, 17.07], [-6.21, 4.14, 17.07], [0.0, 0.0, 19.14], [2.07, 2.07, 19.14], [-6.22, 6.16, 21.21], [-0.01, 1.77, 21.03], [-5.81, 4.15, 20.97], [-0.06, 0.05, 23.28], [-6.29, 5.76, 23.28], [2.07, 2.21, 25.27], [-0.01, 1.97, 25.23], [-6.14, 3.68, 26.45], [0.01, 4.15, 7.03], [-2.09, 2.05, 6.72], [-2.07, 2.07, 8.74], [-0.0, 6.2, 8.8], [2.07, 4.14, 8.8], [-0.0, 4.14, 10.94], [-2.07, 2.07, 10.88], [-2.07, 2.07, 12.93], [-4.14, 2.07, 12.93], [2.07, 4.14, 12.93], [0.0, 4.14, 15.0], [-2.07, 2.07, 15.0], [-2.07, 2.07, 17.07], [-4.14, 2.07, 17.07], [2.07, 4.14, 17.07], [0.0, 4.14, 19.14], [-2.07, 2.07, 19.14], [-2.11, 2.03, 21.2], [-0.03, 6.03, 21.31], [1.81, 4.07, 21.27], [-0.04, 4.12, 23.25], [-1.75, 2.05, 23.16], [-2.07, 2.1, 25.13], [-0.0, 6.16, 24.75], [1.99, 4.11, 24.87], [-3.66, 5.42, 44.48], [-4.34, 4.03, 43.51], [-2.54, 4.31, 42.73], [-5.19, 4.88, 42.14], [-4.8, 6.56, 41.32], [-3.32, 3.02, 40.47], [-3.84, 5.6, 40.0], [-4.28, 3.97, 39.14], [-2.66, 4.42, 38.27], [-5.24, 4.94, 37.83], [-4.8, 6.56, 36.96], [-3.32, 3.0, 36.09], [-3.83, 5.59, 35.65], [-4.28, 3.97, 34.78], [-2.66, 4.42, 33.91], [-5.24, 4.94, 33.47], [-4.8, 6.56, 32.6], [-3.33, 3.03, 31.71], [-3.85, 5.62, 31.23], [-4.29, 4.0, 30.4], [-2.6, 4.38, 29.55], [-5.12, 4.85, 28.94], [-4.89, 6.61, 28.36], [-2.91, 2.72, 27.17], [-0.56, 2.32, 44.48], [-1.23, 0.92, 43.51], [0.56, 1.2, 42.73], [-2.09, 1.78, 42.14], [-1.69, 3.45, 41.32], [3.92, 4.05, 40.47], [-0.74, 2.5, 40.0], [-1.17, 0.86, 39.14], [0.45, 1.32, 38.27], [-2.14, 1.83, 37.83], [-1.69, 3.45, 36.96], [3.93, 4.04, 36.09], [-0.73, 2.49, 35.65], [-1.17, 0.86, 34.78], [0.45, 1.32, 33.91], [-2.14, 1.83, 33.47], [-1.69, 3.45, 32.6], [3.93, 4.04, 31.75], [-0.74, 2.51, 31.26], [-1.13, 0.85, 30.44], [0.5, 1.25, 29.56], [-2.05, 1.75, 29.07], [-1.66, 3.51, 28.31], [3.8, 3.92, 27.39], [-5.73, 3.35, 44.48], [-2.27, 6.1, 43.51], [-0.47, 6.38, 42.73], [-3.12, 6.95, 42.14], [-6.87, 4.49, 41.32], [-1.25, 5.09, 40.47], [-5.91, 3.53, 40.0], [-2.21, 6.04, 39.14], [-0.59, 6.49, 38.27], [-3.17, 7.01, 37.83], [-6.87, 4.49, 36.96], [-1.25, 5.07, 36.09], [-5.9, 3.52, 35.65], [-2.21, 6.04, 34.78], [-0.59, 6.49, 33.91], [-3.17, 7.01, 33.47], [-6.87, 4.49, 32.6], [-1.26, 5.1, 31.71], [-5.92, 3.55, 31.23], [-2.21, 6.06, 30.41], [-4.68, 2.34, 29.53], [-3.08, 6.87, 28.97], [-6.91, 4.38, 27.93], [-1.05, 4.96, 27.26], [1.51, 4.39, 44.48], [0.84, 2.99, 43.51], [2.63, 3.27, 42.73], [-0.02, 3.85, 42.14], [0.38, 5.52, 41.32], [1.85, 1.98, 40.47], [1.33, 4.57, 40.0], [0.9, 2.93, 39.14], [2.52, 3.39, 38.27], [-0.07, 3.9, 37.83], [0.38, 5.52, 36.96], [1.86, 1.97, 36.09], [1.34, 4.56, 35.65], [0.9, 2.93, 34.78], [2.52, 3.39, 33.91], [-0.07, 3.9, 33.47], [0.38, 5.52, 32.6], [1.86, 1.96, 31.75], [1.32, 4.57, 31.26], [0.91, 2.87, 30.44], [2.55, 3.32, 29.68], [0.07, 3.81, 28.99], [0.38, 5.58, 28.29], [1.89, 1.99, 27.39]], "relaxed_positions_A": [[-4.13, 4.15, 7.03], [-2.09, 6.19, 6.72], [-2.07, 6.21, 8.74], [-4.14, 6.2, 8.8], [-2.07, 4.14, 8.8], [-4.14, 4.14, 10.94], [-2.07, 6.21, 10.88], [-2.07, 6.21, 12.93], [-4.14, 6.21, 12.93], [-2.07, 4.14, 12.93], [-4.14, 4.14, 15.0], [-2.07, 6.21, 15.0], [-2.07, 6.21, 17.07], [-4.14, 6.21, 17.07], [-2.07, 4.14, 17.07], [-4.14, 4.14, 19.14], [-2.07, 6.21, 19.14], [-2.09, 6.28, 21.23], [-4.15, 6.55, 21.22], [-2.25, 4.16, 21.27], [-4.2, 4.12, 23.24], [-2.2, 6.72, 23.32], [-2.04, 6.09, 25.26], [-4.18, 6.05, 25.17], [-2.09, 4.13, 24.79], [-8.27, 4.15, 7.03], [2.05, 2.05, 6.72], [-6.21, 6.21, 8.74], [-0.0, 2.06, 8.8], [-6.21, 4.14, 8.8], [-4.14, 8.28, 10.94], [-6.21, 6.21, 10.88], [2.07, 2.07, 12.93], [0.0, 2.07, 12.93], [-6.21, 4.14, 12.93], [0.0, 0.0, 15.0], [2.07, 2.07, 15.0], [2.07, 2.07, 17.07], [0.0, 2.07, 17.07], [-6.21, 4.14, 17.07], [0.0, 0.0, 19.14], [2.07, 2.07, 19.14], [-6.22, 6.16, 21.19], [-0.01, 1.8, 21.04], [-5.82, 4.15, 20.99], [-0.07, 0.05, 23.24], [-6.31, 5.76, 23.3], [2.05, 2.21, 25.26], [-0.02, 1.97, 25.31], [-6.12, 3.66, 26.47], [0.01, 4.15, 7.03], [-2.09, 2.05, 6.72], [-2.07, 2.07, 8.74], [-0.0, 6.2, 8.8], [2.07, 4.14, 8.8], [0.0, 4.14, 10.94], [-2.07, 2.07, 10.88], [-2.07, 2.07, 12.93], [-4.14, 2.07, 12.93], [2.07, 4.14, 12.93], [0.0, 4.14, 15.0], [-2.07, 2.07, 15.0], [-2.07, 2.07, 17.07], [-4.14, 2.07, 17.07], [2.07, 4.14, 17.07], [0.0, 4.14, 19.14], [-2.07, 2.07, 19.14], [-2.11, 2.03, 21.19], [-0.03, 6.04, 21.35], [1.85, 4.08, 21.3], [-0.04, 4.12, 23.22], [-1.72, 2.07, 23.17], [-2.08, 2.1, 25.12], [-0.01, 6.16, 24.76], [1.99, 4.12, 24.86], [-3.64, 5.4, 44.48], [-4.31, 4.01, 43.51], [-2.52, 4.29, 42.73], [-5.16, 4.86, 42.14], [-4.77, 6.54, 41.32], [-3.3, 3.0, 40.47], [-3.81, 5.58, 39.99], [-4.25, 3.95, 39.14], [-2.63, 4.4, 38.27], [-5.22, 4.92, 37.83], [-4.77, 6.54, 36.96], [-3.29, 2.98, 36.09], [-3.81, 5.57, 35.65], [-4.25, 3.95, 34.78], [-2.63, 4.4, 33.91], [-5.22, 4.92, 33.47], [-4.77, 6.54, 32.6], [-3.3, 3.01, 31.73], [-3.82, 5.6, 31.25], [-4.27, 3.98, 30.4], [-2.57, 4.35, 29.57], [-5.09, 4.83, 28.96], [-4.87, 6.59, 28.35], [-2.91, 2.72, 27.18], [-0.53, 2.3, 44.48], [-1.21, 0.9, 43.51], [0.59, 1.18, 42.73], [-2.06, 1.76, 42.14], [-1.66, 3.43, 41.32], [3.95, 4.03, 40.47], [-0.71, 2.48, 39.99], [-1.15, 0.84, 39.14], [0.48, 1.3, 38.27], [-2.11, 1.81, 37.83], [-1.66, 3.43, 36.96], [3.96, 4.02, 36.09], [-0.7, 2.46, 35.65], [-1.15, 0.84, 34.78], [0.48, 1.3, 33.91], [-2.11, 1.81, 33.47], [-1.66, 3.43, 32.6], [3.95, 4.03, 31.77], [-0.72, 2.49, 31.27], [-1.11, 0.83, 30.43], [0.52, 1.22, 29.59], [-2.04, 1.73, 29.09], [-1.64, 3.48, 28.3], [3.81, 3.93, 27.43], [-5.71, 3.33, 44.48], [-2.24, 6.08, 43.51], [-0.45, 6.36, 42.73], [-3.09, 6.93, 42.14], [-6.84, 4.47, 41.32], [-1.23, 5.07, 40.47], [-5.88, 3.51, 39.99], [-2.18, 6.02, 39.14], [-0.56, 6.47, 38.27], [-3.15, 6.99, 37.83], [-6.84, 4.47, 36.96], [-1.22, 5.05, 36.09], [-5.88, 3.5, 35.65], [-2.18, 6.02, 34.78], [-0.56, 6.47, 33.91], [-3.15, 6.99, 33.47], [-6.84, 4.47, 32.6], [-1.24, 5.08, 31.73], [-5.89, 3.53, 31.24], [-2.19, 6.04, 30.4], [-4.65, 2.32, 29.55], [-3.06, 6.85, 28.98], [-6.89, 4.37, 27.92], [-1.04, 4.95, 27.28], [1.54, 4.37, 44.48], [0.86, 2.97, 43.51], [2.66, 3.25, 42.73], [0.01, 3.83, 42.14], [0.41, 5.5, 41.32], [1.88, 1.96, 40.47], [1.36, 4.55, 39.99], [0.92, 2.91, 39.14], [2.55, 3.36, 38.27], [-0.04, 3.88, 37.83], [0.41, 5.5, 36.96], [1.89, 1.95, 36.09], [1.37, 4.53, 35.65], [0.92, 2.91, 34.78], [2.55, 3.36, 33.91], [-0.04, 3.88, 33.47], [0.41, 5.5, 32.6], [1.88, 1.95, 31.77], [1.34, 4.54, 31.28], [0.93, 2.85, 30.44], [2.58, 3.29, 29.7], [0.08, 3.79, 29.01], [0.39, 5.56, 28.29], [1.9, 1.98, 27.41]], "largest_force_eV_per_A": 0.087}, "notes_on_the_results": {"warnings": ["The joined cell has rearranged, moving an atom of O in SrZrO₃ by 1.2 Å, and another search could end elsewhere.", "The crystals have begun to react or mix, and the values include that. These atoms have lost at least half of their shortest bonds to their own crystal, and are bonded to the other: 1 O of SrZrO₃ (from Zr to Ge)."]}, "run_times": ["structure search with the learned potential PET-MAD and D3 (171 atoms): 971 s on 16 vCPUs (AMD EPYC).", "r²SCAN+rVV10 potentials and edges of a bulk crystal in our DFT code, 2 runs (5 to 6 atoms): 4 s each on 16 vCPUs (AMD EPYC).", "HSE06 band edges of a bulk crystal in our DFT code, 2 runs (5 to 6 atoms): 5 to 7 s each on 16 vCPUs (AMD EPYC).", "r²SCAN+rVV10 relaxation of a slab in our DFT code, 6 runs (75 to 171 atoms): 124 to 2,300 s each on 16 vCPUs (Intel Xeon).", "r²SCAN+rVV10 single point of a slab in our DFT code, 5 runs (75 to 171 atoms): 62 to 343 s each on 16 vCPUs (AMD EPYC, Intel Xeon)."]}